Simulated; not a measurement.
{"material": "I-4 ZnGa₂S₄(100) on P4₂/nmc HfO₂(001)", "family": "junctions of semiconductors and insulators", "design": {"substrate": "HfO2 P4_2/nmc", "film": "ZnGa2S4", "fit": 1}, "method": "One abrupt interface between two stoichiometric slabs in vacuum, at 0 K, with the film strained to the substrate. Indices are on the axes of each space group's standard setting. Each crystal was relaxed beforehand in r²SCAN+rVV10 in VASP. The learned potential PET-MAD ranked its faces and endings, and with D3 chose the arrangement, and but for magnetic metals and some other magnets set the film's thinning and inner displacements and each slab's far face, which DFT holds as they are. r²SCAN+rVV10 in our DFT code (PAW, 480 eV, dipole correction) relaxed up to 6 Å on each side of the interface, and the same atoms of each slab alone, for up to three pairs of endings. The values are those of the pair with the highest work of separation less the cost of its two cuts, which is the potential's less what the bare slabs gain in DFT. Band edges are those of the unstrained bulk crystals in HSE06, plus any spin–orbit shift from r²SCAN in VASP, lined up by the atoms' potentials in each slab's middle, and followed to the interface along any field there.", "check_against_measurements": {"summary": "The valence offsets were compared with published measurements on 103 pairs, whatever face was measured, and the conduction offsets on 40, many of them derived from measured gaps. They were 0.91 and 0.93 eV off (root mean square). Half of the valence offsets were within 0.38 eV, but 19 missed by over 1 eV, and the worst by 3.9 eV. Sorted afterwards, those with a face that is said to be made neutral by a partly filled plane, or with a warning of a field, did no better than predicting no change, and those with a gap of over 6 eV were about 1.2 eV off. The work and the dipole are unchecked. About a fifth of the library was added after this comparison: most of its magnets, ordered alloys and semimetals, every crystal of over 24 atoms, and those with Pr, Nd or a noble gas.", "properties": {"valence offset": {"bar": "missed, with a mean error in a change of 0.92 eV, against a bar of 0.35 and 1.76 for predicting no change", "least_change_taken_as_resolved": "0.95 eV"}, "conduction offset": {"bar": "missed, with a mean error in a change of 0.70 eV, against a bar of 0.35 and 1.42 for predicting no change", "least_change_taken_as_resolved": "0.95 eV"}}}, "known_limit": "Our DFT code often warns that a k-mesh, which is shifted off Γ, lacks the crystal's symmetry. For 107 bulk crystals with that warning, the HSE06 gaps were within 0.1 eV of VASP's. Its effect on the slabs is untested.", "warnings": ["Nothing tests how far the two crystals would react in time, or whether this interface could be grown. Other faces, endings or oxygen contents can give very different values."], "caution": "Some of these results are doubtful; see the notes after them.", "substrate": {"formula": "HfO2", "space_group": "P4_2/nmc", "lattice_lengths_A": [3.564, 3.564, 5.152], "face": "(001)", "cells_in_the_ending": 1, "outer_planes_before_relaxing": "O, Hf at 1.0 Å, O at 2.1 Å, O at 2.6 Å", "on_the_relaxed_bare_face": "each element's outermost atom lies at a depth of 0.0 Å for O and 0.9 Å for Hf", "hse06_gap_eV": 6.3, "r2scan_rvv10_gap_without_spin_orbit_coupling_eV": 5.16, "spin_orbit_coupling_included": true, "bare_ionisation_energy_eV": 9.07, "bare_electron_affinity_eV": 2.77}, "film": {"formula": "ZnGa2S4", "space_group": "I-4", "lattice_lengths_A": [5.279, 5.279, 10.337], "face": "(100)", "cells_in_the_ending": 1, "outer_planes_before_relaxing": "S₂, ZnGa₂ at 1.4 Å, S₄ at 2.7 Å (the cut goes through a plane of S₄, and leaves it partly filled, with S₂)", "on_the_relaxed_bare_face": "each element's outermost atom lies at a depth of 0.0 Å for S, 1.2 Å for Ga and 1.8 Å for Zn", "note": "The lattice lengths are the unstrained crystal's, and the bare levels the strained film's.", "hse06_gap_eV": 3.57, "r2scan_rvv10_gap_without_spin_orbit_coupling_eV": 2.95, "spin_orbit_coupling_included": true, "bare_ionisation_energy_eV": 7.71, "bare_electron_affinity_eV": 4.14}, "fit": "1 cell of ZnGa₂S₄(100) on 4 of HfO₂(001), with [010] along [110], in 50.8 Å² and 133 atoms; the film is strained by −2.5% and −4.5% in the plane and +3.8% along its normal", "values": {"valence_offset_eV": -0.05, "conduction_offset_eV": -2.79, "work_of_separation_J_per_m2": 0.43, "shortest_distance_across_A": 2.81, "interface_dipole_eV": -1.42, "alignment": "between types I and II, as the two valence edges are nearly level"}, "standard_errors": {}, "definitions": {"valence_offset_eV": "The film's valence edge less the substrate's.", "conduction_offset_eV": "The film's conduction edge less the substrate's.", "work_of_separation_J_per_m2": "The energy to part the interface into two relaxed slabs, with the film still strained.", "shortest_distance_across_A": "The shortest distance between an atom of the substrate and one of the film.", "interface_dipole_eV": "How far joining raises the film's levels against the substrate's, from where a common vacuum level puts them."}, "search": ["the learned potential PET-MAD, with D3's dispersion, relaxed 32 placings, and has a work of separation of 0.45 J/m² for this one", "HfO₂ ends, before relaxing and in one cell of its face, in O, Hf at 1.0 Å, O at 2.1 Å, O at 2.6 Å", "ZnGa₂S₄ ends, before relaxing and in one cell of its face, in S₂, ZnGa₂ at 1.4 Å, S₄ at 2.7 Å (the cut goes through a plane of S₄, and leaves it partly filled, with S₂)"], "other_endings": [], "bonding": "shortest distance across 2.81 Å (S–Hf, the film's atom first); contacts within 1.17 times their covalent radii and 0.7 Å of both atoms' shortest: S–Hf 7.9 per nm² at 2.81–3.07 Å", "structure": {"cell_A": [[3.564, 3.564, 0.0], [-7.128, 7.128, 0.0], [0.0, 0.0, 51.84]], "symbols": "O Hf O O Hf O O Hf O O Hf O O Hf O O Hf O O Hf O O Hf O O Hf O O Hf O O Hf O O Hf O O Hf O O Hf O O Hf O O Hf O O Hf O O Hf O O Hf O O Hf O O Hf O O Hf O O Hf O O Hf O O Hf O O Hf O O Hf O O Hf O S S Zn Ga Ga S S S S Zn Ga Ga S S S S Zn Ga Ga S S S S Zn Ga Ga S S S S Zn Ga Ga S S S S Zn Ga Ga S S S S Zn Ga Ga S S", "substrate_atoms": 84, "positions_from_the_learned_potential_A": [[-1.81, 3.57, 6.68], [-1.8, 5.35, 7.62], [-3.59, 5.36, 8.55], [-1.8, 3.57, 9.29], [-0.02, 7.13, 10.26], [-3.57, 5.35, 11.26], [-1.78, 3.56, 11.86], [-1.78, 5.35, 12.87], [-3.56, 5.35, 13.91], [-1.78, 3.56, 14.41], [-3.56, 3.56, 15.44], [-3.56, 5.35, 16.48], [-1.78, 3.56, 16.98], [-1.78, 5.35, 18.02], [-3.56, 5.42, 19.02], [-1.82, 3.57, 19.62], [-3.54, 3.66, 20.68], [-3.29, 5.44, 21.57], [-1.73, 3.59, 22.31], [-1.72, 5.43, 23.21], [-3.46, 5.34, 24.2], [-1.81, 7.14, 6.68], [-1.8, 8.92, 7.62], [-3.59, 8.92, 8.55], [-1.8, 7.14, 9.29], [-3.59, 7.13, 10.26], [-3.57, 8.91, 11.26], [-1.78, 7.13, 11.86], [-5.35, 5.35, 12.87], [-3.56, 8.91, 13.91], [-1.78, 7.13, 14.41], [-3.56, 7.13, 15.44], [-3.56, 8.91, 16.48], [-1.78, 7.13, 16.98], [-5.35, 5.35, 18.02], [-3.57, 8.87, 19.03], [-1.74, 7.2, 19.63], [-3.56, 7.14, 20.57], [-3.88, 8.83, 21.58], [-1.69, 7.32, 22.39], [-1.83, 8.9, 23.6], [-3.77, 8.94, 24.24], [-5.37, 7.14, 6.68], [1.76, 1.79, 7.62], [-0.02, 1.79, 8.55], [-5.37, 7.14, 9.29], [3.54, 3.56, 10.26], [-0.0, 1.78, 11.26], [-5.34, 7.13, 11.86], [1.78, 1.78, 12.87], [0.0, 1.78, 13.91], [-5.35, 7.13, 14.41], [0.0, 0.0, 15.44], [0.0, 1.78, 16.48], [-5.35, 7.13, 16.98], [1.78, 1.78, 18.02], [0.01, 1.88, 19.01], [-5.39, 7.09, 19.65], [-3.59, 10.61, 20.69], [-0.0, 1.75, 21.58], [-5.52, 6.95, 22.42], [1.66, 1.73, 23.19], [-0.1, 1.82, 24.22], [1.76, 3.57, 6.68], [1.76, 5.35, 7.62], [-0.02, 5.36, 8.55], [1.76, 3.57, 9.29], [-0.02, 3.56, 10.26], [-0.0, 5.35, 11.26], [1.78, 3.56, 11.86], [1.78, 5.35, 12.87], [-0.0, 5.35, 13.91], [1.78, 3.56, 14.41], [0.0, 3.56, 15.44], [-0.0, 5.35, 16.48], [1.78, 3.56, 16.98], [1.78, 5.35, 18.02], [-0.01, 5.29, 19.02], [1.82, 3.6, 19.62], [0.0, 3.58, 20.61], [-0.04, 5.41, 21.58], [1.69, 3.57, 22.29], [1.76, 5.36, 23.2], [0.06, 5.3, 24.21], [-3.41, 5.25, 45.16], [-3.71, 8.96, 45.06], [-3.59, 3.96, 43.41], [-3.55, 10.18, 43.3], [-3.54, 7.03, 43.91], [1.65, 3.56, 42.29], [-1.67, 3.54, 42.24], [-5.24, 7.02, 42.24], [-1.9, 7.18, 42.21], [-5.36, 8.84, 40.84], [-1.81, 5.37, 40.88], [1.77, 5.33, 40.85], [-3.66, 5.33, 39.55], [-3.47, 8.89, 39.5], [-0.03, 5.21, 39.49], [-0.03, 1.85, 39.42], [0.02, 7.07, 38.13], [3.54, 3.56, 38.12], [-3.56, 7.09, 38.12], [1.69, 3.55, 36.81], [-1.68, 3.54, 36.76], [-5.36, 6.98, 36.75], [-1.8, 7.19, 36.7], [-5.33, 8.85, 35.39], [-1.81, 5.34, 35.38], [1.78, 5.31, 35.38], [-3.66, 5.33, 34.07], [-3.47, 8.89, 34.02], [-0.02, 5.2, 34.01], [-0.02, 1.84, 33.96], [0.02, 7.07, 32.65], [3.54, 3.56, 32.64], [-3.56, 7.09, 32.64], [1.67, 3.56, 31.33], [-1.68, 3.54, 31.27], [-5.37, 6.98, 31.26], [-1.79, 7.2, 31.21], [-5.37, 8.87, 29.94], [-1.8, 5.35, 29.91], [1.77, 5.31, 29.92], [-3.6, 5.43, 28.56], [-3.53, 8.76, 28.56], [0.0, 5.16, 28.51], [-0.06, 1.87, 28.43], [-0.26, 7.11, 27.39], [-6.81, 7.04, 27.45], [-3.51, 7.08, 26.92], [-5.43, 7.22, 25.8], [-1.68, 7.08, 25.73]], "relaxed_positions_A": [[-1.81, 3.57, 6.68], [-1.8, 5.35, 7.62], [-3.59, 5.36, 8.55], [-1.8, 3.57, 9.29], [-0.02, 7.13, 10.26], [-3.57, 5.35, 11.26], [-1.78, 3.56, 11.86], [-1.78, 5.35, 12.87], [-3.56, 5.35, 13.91], [-1.78, 3.56, 14.41], [-3.56, 3.56, 15.44], [-3.56, 5.35, 16.48], [-1.78, 3.56, 16.98], [-1.78, 5.35, 18.02], [-3.56, 5.42, 19.03], [-1.82, 3.57, 19.62], [-3.54, 3.66, 20.68], [-3.31, 5.45, 21.59], [-1.74, 3.6, 22.31], [-1.73, 5.43, 23.21], [-3.47, 5.33, 24.2], [-1.81, 7.14, 6.68], [-1.8, 8.92, 7.62], [-3.59, 8.92, 8.55], [-1.8, 7.14, 9.29], [-3.59, 7.13, 10.26], [-3.57, 8.91, 11.26], [-1.78, 7.13, 11.86], [-5.35, 5.35, 12.87], [-3.56, 8.91, 13.91], [-1.78, 7.13, 14.41], [-3.56, 7.13, 15.44], [-3.56, 8.91, 16.48], [-1.78, 7.13, 16.98], [-5.35, 5.35, 18.02], [-3.57, 8.87, 19.04], [-1.73, 7.2, 19.63], [-3.56, 7.14, 20.55], [-3.85, 8.82, 21.6], [-1.68, 7.31, 22.39], [-1.84, 8.91, 23.56], [-3.77, 8.95, 24.24], [-5.37, 7.14, 6.68], [1.76, 1.79, 7.62], [-0.02, 1.79, 8.55], [-5.37, 7.14, 9.29], [3.54, 3.56, 10.26], [-0.0, 1.78, 11.26], [-5.34, 7.13, 11.86], [1.78, 1.78, 12.87], [0.0, 1.78, 13.91], [-5.35, 7.13, 14.41], [0.0, 0.0, 15.44], [0.0, 1.78, 16.48], [-5.35, 7.13, 16.98], [1.78, 1.78, 18.02], [0.01, 1.86, 19.03], [-5.39, 7.09, 19.65], [-3.59, 10.61, 20.68], [-0.02, 1.75, 21.58], [-5.53, 6.97, 22.42], [1.65, 1.74, 23.18], [-0.11, 1.82, 24.21], [1.76, 3.57, 6.68], [1.76, 5.35, 7.62], [-0.02, 5.36, 8.55], [1.76, 3.57, 9.29], [-0.02, 3.56, 10.26], [-0.0, 5.35, 11.26], [1.78, 3.56, 11.86], [1.78, 5.35, 12.87], [0.0, 5.35, 13.91], [1.78, 3.56, 14.41], [0.0, 3.56, 15.44], [0.0, 5.35, 16.48], [1.78, 3.56, 16.98], [1.78, 5.35, 18.02], [-0.01, 5.29, 19.03], [1.81, 3.59, 19.62], [0.0, 3.58, 20.6], [-0.03, 5.41, 21.59], [1.69, 3.56, 22.28], [1.75, 5.36, 23.18], [0.06, 5.29, 24.21], [-3.42, 5.23, 45.13], [-3.72, 8.94, 45.03], [-3.6, 3.94, 43.39], [-3.56, 10.16, 43.27], [-3.55, 7.01, 43.88], [1.65, 3.54, 42.26], [-1.67, 3.52, 42.21], [-5.25, 7.0, 42.21], [-1.91, 7.16, 42.18], [-5.37, 8.82, 40.81], [-1.82, 5.35, 40.85], [1.77, 5.31, 40.82], [-3.67, 5.31, 39.52], [-3.47, 8.87, 39.47], [-0.03, 5.19, 39.46], [-0.04, 1.83, 39.39], [0.01, 7.05, 38.1], [3.53, 3.54, 38.09], [-3.57, 7.07, 38.09], [1.68, 3.53, 36.78], [-1.69, 3.52, 36.73], [-5.37, 6.96, 36.72], [-1.81, 7.17, 36.67], [-5.34, 8.83, 35.36], [-1.82, 5.32, 35.35], [1.77, 5.29, 35.35], [-3.67, 5.31, 34.04], [-3.47, 8.87, 33.99], [-0.02, 5.18, 33.98], [-0.03, 1.82, 33.93], [0.01, 7.05, 32.62], [3.53, 3.54, 32.62], [-3.57, 7.07, 32.61], [1.66, 3.54, 31.33], [-1.68, 3.53, 31.26], [-5.38, 6.97, 31.24], [-1.8, 7.18, 31.2], [-5.37, 8.86, 29.9], [-1.81, 5.33, 29.87], [1.77, 5.29, 29.9], [-3.62, 5.4, 28.55], [-3.52, 8.75, 28.55], [0.0, 5.16, 28.5], [-0.07, 1.84, 28.42], [-0.22, 7.1, 27.32], [-6.83, 7.01, 27.4], [-3.52, 7.05, 26.89], [-5.43, 7.22, 25.78], [-1.69, 7.09, 25.71]], "largest_force_eV_per_A": 0.064}, "notes_on_the_results": {"warnings": ["ZnGa₂S₄'s bare levels, and so the dipole, are those of its partly filled plane, and may be far from a real surface's. So may the line-up, where the crystals hardly bond."]}, "run_times": ["structure search with the learned potential PET-MAD and D3 (133 atoms): 243 s on 16 vCPUs (AMD EPYC).", "r²SCAN+rVV10 potentials and edges of a bulk crystal in our DFT code, 2 runs (6 to 7 atoms): 4 to 5 s each on 16 vCPUs (AMD EPYC).", "HSE06 band edges of a bulk crystal in our DFT code, 2 runs (6 to 7 atoms): 7 to 12 s each on 16 vCPUs (AMD EPYC).", "r²SCAN+rVV10 relaxation of a slab in our DFT code, 3 runs (49 to 133 atoms): 51 to 364 s each on 16 vCPUs (AMD EPYC, Intel Xeon).", "r²SCAN+rVV10 single point of a slab in our DFT code, 3 runs (49 to 133 atoms): 38 to 135 s each on 16 vCPUs (Intel Xeon)."]}